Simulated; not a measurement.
{"material": "I4/mmm K₂HgO₂(001) on Fd-3m ZnGa₂O₄(100)", "family": "junctions of semiconductors and insulators", "design": {"substrate": "ZnGa2O4", "film": "K2HgO2", "fit": 1}, "method": "One abrupt interface between two stoichiometric slabs in vacuum, at 0 K, with the film strained to the substrate. Indices are on the axes of each space group's standard setting. Each crystal was relaxed beforehand in r²SCAN+rVV10 in VASP. The learned potential PET-MAD ranked its faces and endings, and with D3 chose the arrangement, and but for magnetic metals and some other magnets set the film's thinning and inner displacements and each slab's far face, which DFT holds as they are. r²SCAN+rVV10 in our DFT code (PAW, 480 eV, dipole correction) relaxed up to 6 Å on each side of the interface, and the same atoms of each slab alone, for up to three pairs of endings. The values are those of the pair with the highest work of separation less the cost of its two cuts, which is the potential's less what the bare slabs gain in DFT. That pair's bare substrate is then looked up in a table, made once beforehand, of the slabs that this library's calculations relaxed for the same cut of that face. The lowest in the same cell and on the same k-mesh is taken, unless one on another mesh, or in a smaller cell that tiles this one, is clearly lower. Any with more paired anions is passed over. The table's slab is run as it stands, in this cell and on this k-mesh, and here it's 0.46 J/m² lower than the search's own. So the work of separation, the substrate's bare levels and the dipole are that slab's. The bare film is the search's own, and may not be its lowest. The film is then joined to that slab again, as it is wherever under 0.5 J/m² of work is left. On that build the new cell ends 0.18 J/m² below the first, so it's reported, and its positions from the learned potential are that placing's. The single points of both bare slabs are then that build's too, as are the bulk runs that line the slabs up. HSE06's edges are from an earlier build, and keep the places that they have there against the middle of r²SCAN+rVV10's gap. Band edges are those of the unstrained bulk crystals in HSE06, plus any spin–orbit shift, lined up by the atoms' potentials in each slab's middle, and followed to the interface along any field there. The spin–orbit shifts of ZnGa₂O₄ and K₂HgO₂ are from r²SCAN in VASP. For ZnGa₂O₄, VASP's first run ended with a residual of over 0.02 in its density, so the shifts are a second's, which left the kinetic energy's density unmixed.", "check_against_measurements": {"summary": "The valence offsets were compared with published measurements on 103 pairs, whatever face was measured, and the conduction offsets on 40, many of them derived from measured gaps. They were 0.91 and 0.93 eV off (root mean square). Half of the valence offsets were within 0.38 eV, but 19 missed by over 1 eV, and the worst by 3.9 eV. Sorted afterwards, those with a face that is said to be made neutral by a partly filled plane, or with a warning of a field, did no better than predicting no change, and those with a gap of over 6 eV were about 1.2 eV off. The work and the dipole are unchecked. About a fifth of the library was added after this comparison: most of its magnets, ordered alloys and semimetals, every crystal of over 24 atoms, and those with Pr, Nd or a noble gas.", "properties": {"valence offset": {"bar": "missed, with a mean error in a change of 0.92 eV, against a bar of 0.35 and 1.76 for predicting no change", "least_change_taken_as_resolved": "0.95 eV"}, "conduction offset": {"bar": "missed, with a mean error in a change of 0.70 eV, against a bar of 0.35 and 1.42 for predicting no change", "least_change_taken_as_resolved": "0.95 eV"}}}, "known_limit": "Our DFT code often warns that a k-mesh, which is shifted off Γ, lacks the crystal's symmetry. For 107 bulk crystals with that warning, the HSE06 gaps were within 0.1 eV of VASP's. Its effect on the slabs is untested.", "warnings": ["Nothing tests how far the two crystals would react in time, or whether this interface could be grown. Other faces, endings or oxygen contents can give very different values."], "caution": "Some of these results are doubtful; see the notes after them.", "substrate": {"formula": "ZnGa2O4", "space_group": "Fd-3m", "lattice_lengths_A": [8.322, 8.322, 8.322], "face": "(100)", "cells_in_the_ending": 1, "outer_planes_before_relaxing": "GaO₂, Zn at 1.1 Å, Ga₂O₄ at 2.2 Å (the cut goes through a plane of Ga₂O₄, and leaves it partly filled, with GaO₂)", "on_the_relaxed_bare_face": "each element's outermost atom lies at a depth of 0.0 Å for O, 1.1 Å for Ga and 1.4 Å for Zn", "hse06_gap_eV": 4.41, "r2scan_rvv10_gap_without_spin_orbit_coupling_eV": 3.21, "spin_orbit_coupling_included": true, "bare_ionisation_energy_eV": 8.89, "bare_electron_affinity_eV": 4.48}, "film": {"formula": "K2HgO2", "space_group": "I4/mmm", "lattice_lengths_A": [3.856, 3.856, 13.988], "face": "(001)", "cells_in_the_ending": 1, "outer_planes_before_relaxing": "K, O at 0.4 Å, Hg at 2.4 Å", "on_the_relaxed_bare_face": "each element's outermost atom lies at a depth of 0.0 Å for K, 0.5 Å for O and 2.4 Å for Hg", "note": "The lattice lengths are the unstrained crystal's, and the bare levels the strained film's.", "hse06_gap_eV": 3.28, "r2scan_rvv10_gap_without_spin_orbit_coupling_eV": 2.36, "spin_orbit_coupling_included": true, "bare_ionisation_energy_eV": 3.45, "bare_electron_affinity_eV": 0.17}, "fit": "5 cells of K₂HgO₂(001) on 2 of ZnGa₂O₄(100), with [120] along [001], in 69.3 Å² and 201 atoms; the film is strained by −3.5% and −3.5% in the plane and +1.7% along its normal", "values": {"valence_offset_eV": null, "conduction_offset_eV": null, "work_of_separation_J_per_m2": null, "shortest_distance_across_A": 2.84, "interface_dipole_eV": null, "alignment": null}, "standard_errors": {}, "definitions": {"valence_offset_eV": "The film's valence edge less the substrate's.", "conduction_offset_eV": "The film's conduction edge less the substrate's.", "work_of_separation_J_per_m2": "The energy to part the interface into two relaxed slabs, with the film still strained.", "shortest_distance_across_A": "The shortest distance between an atom of the substrate and one of the film.", "interface_dipole_eV": "How far joining raises the film's levels against the substrate's, from where a common vacuum level puts them."}, "search": ["ZnGa₂O₄ ends, before relaxing and in one cell of its face, in GaO₂, Zn at 1.1 Å, Ga₂O₄ at 2.2 Å (the cut goes through a plane of Ga₂O₄, and leaves it partly filled, with GaO₂)", "K₂HgO₂ ends, before relaxing and in one cell of its face, in K, O at 0.4 Å, Hg at 2.4 Å"], "other_endings": null, "bonding": "shortest distance across 2.84 Å (K–O, the film's atom first); contacts within 1.17 times their covalent radii and 0.7 Å of both atoms' shortest: K–O 8.7 per nm² at 2.84–3.10 Å, K–Ga 2.9 per nm² at 3.46–3.51 Å", "structure": {"cell_A": [[5.885, 5.885, 0.0], [-5.885, 5.885, 0.0], [0.0, 0.0, 53.76]], "symbols": "O Ga O Zn O O Ga Ga O O Zn O O Ga Ga O O Zn O O Ga Ga O O Zn O O Ga Ga O O Zn O O Ga Ga O O Zn O O Ga Ga O O Zn O O Ga Ga O O Zn O O Ga Ga O O Zn O Ga O O Ga O Zn O O Ga Ga O O Zn O O Ga Ga O O Zn O O Ga Ga O O Zn O O Ga Ga O O Zn O O Ga Ga O O Zn O O Ga Ga O O Zn O O Ga Ga O O Zn O O Ga Ga O O Zn O Ga O K O Hg O K K O Hg O K K O Hg O K K O Hg O K K O Hg O K K O Hg O K K O Hg O K K O Hg O K K O Hg O K K O Hg O K K O Hg O K K O Hg O K K O Hg O K K O Hg O K K O Hg O K", "substrate_atoms": 126, "positions_from_the_learned_potential_A": [[1.33, 3.34, 6.53], [-0.07, 4.23, 7.0], [-1.48, 5.25, 6.92], [2.41, 2.98, 8.0], [-0.05, 1.24, 8.85], [0.04, 4.49, 8.94], [-1.54, 5.88, 8.72], [-4.55, 5.91, 9.17], [2.82, 4.59, 9.08], [-3.04, 7.22, 8.94], [-0.01, 2.82, 10.0], [-4.29, 5.92, 11.04], [-1.64, 5.89, 10.88], [-2.92, 7.36, 11.03], [2.95, 4.43, 11.03], [-1.61, 8.83, 11.12], [1.62, 2.93, 11.12], [5.8, 5.88, 12.08], [2.94, 4.28, 13.01], [-2.94, 7.49, 13.01], [1.47, 2.94, 13.11], [-1.47, 8.83, 13.11], [0.0, 1.61, 13.2], [-0.0, 4.28, 13.2], [-2.94, 5.88, 14.15], [-1.34, 8.83, 15.09], [1.34, 2.94, 15.09], [0.0, 4.41, 15.19], [0.0, 1.47, 15.19], [-4.55, 5.88, 15.28], [-1.34, 5.88, 15.28], [2.94, 2.94, 16.23], [-0.0, 1.34, 17.17], [-0.0, 4.55, 17.17], [-1.47, 5.88, 17.27], [-4.41, 5.88, 17.27], [2.94, 4.55, 17.36], [-2.94, 7.22, 17.36], [0.0, 2.94, 18.31], [-4.28, 5.88, 19.26], [-1.61, 5.88, 19.26], [-2.94, 7.36, 19.35], [2.94, 4.41, 19.35], [-1.61, 8.83, 19.44], [1.61, 2.94, 19.44], [0.0, 0.08, 20.36], [2.94, 4.24, 21.33], [-2.94, 7.5, 21.36], [1.42, 2.9, 21.44], [-1.42, 8.79, 21.44], [-0.0, 1.66, 21.46], [0.0, 4.36, 21.51], [-2.94, 5.88, 22.34], [-1.35, 8.99, 23.44], [1.35, 3.1, 23.44], [0.0, 4.59, 23.38], [-1.41, 1.56, 24.64], [-4.35, 5.72, 23.82], [-1.53, 5.73, 23.81], [2.94, 4.0, 24.26], [0.0, 1.56, 25.7], [1.41, 7.44, 24.64], [-2.94, 8.1, 25.37], [1.33, 9.23, 6.53], [-0.07, 10.11, 7.0], [4.41, 5.25, 6.92], [2.41, 8.87, 8.0], [-0.05, 7.13, 8.85], [0.04, 10.37, 8.94], [4.34, 5.88, 8.72], [1.34, 5.91, 9.17], [-3.06, 4.59, 9.08], [2.85, 7.22, 8.94], [-0.01, 8.7, 10.0], [1.6, 5.92, 11.04], [4.25, 5.89, 10.88], [2.97, 7.36, 11.03], [-2.93, 4.43, 11.03], [-1.61, 2.94, 11.12], [1.62, 8.81, 11.12], [-0.08, 5.88, 12.08], [-2.94, 4.28, 13.01], [2.94, 7.49, 13.01], [1.47, 8.83, 13.11], [-1.47, 2.94, 13.11], [-0.0, 7.49, 13.2], [-0.0, 10.16, 13.2], [2.94, 5.88, 14.15], [-1.34, 2.94, 15.09], [1.34, 8.83, 15.09], [0.0, 10.3, 15.19], [0.0, 7.36, 15.19], [1.34, 5.88, 15.28], [4.55, 5.88, 15.28], [-2.94, 2.94, 16.23], [-0.0, 7.22, 17.17], [-0.0, 10.43, 17.17], [4.41, 5.88, 17.27], [1.47, 5.88, 17.27], [-2.94, 4.55, 17.36], [2.94, 7.22, 17.36], [0.0, 8.83, 18.31], [1.61, 5.88, 19.26], [4.28, 5.88, 19.26], [2.94, 7.36, 19.35], [-2.94, 4.41, 19.35], [-1.61, 2.94, 19.44], [1.61, 8.83, 19.44], [0.0, 5.97, 20.36], [-2.94, 4.24, 21.33], [2.94, 7.5, 21.36], [1.42, 8.79, 21.44], [-1.42, 2.9, 21.44], [-0.0, 7.54, 21.46], [0.0, 10.24, 21.51], [2.95, 5.88, 22.34], [-1.35, 3.11, 23.44], [1.35, 8.99, 23.44], [0.0, 10.47, 23.38], [-1.41, 7.45, 24.64], [1.54, 5.72, 23.82], [4.36, 5.73, 23.81], [-2.94, 4.0, 24.26], [0.0, 7.45, 25.7], [1.41, 1.56, 24.64], [2.94, 8.1, 25.37], [-3.93, 6.67, 47.23], [0.78, 3.14, 46.73], [-2.74, 4.32, 44.76], [-2.74, 4.32, 42.79], [-3.92, 6.67, 42.34], [-2.74, 4.32, 40.1], [-3.92, 6.67, 39.65], [-3.92, 6.67, 37.66], [-3.92, 6.67, 35.68], [-2.74, 4.32, 35.23], [-3.92, 6.67, 32.99], [0.79, 3.14, 32.53], [-2.75, 4.32, 30.56], [-2.76, 4.31, 28.59], [-3.93, 6.67, 28.12], [-1.57, 1.96, 47.23], [-2.75, 4.32, 46.73], [5.49, 5.5, 44.76], [-0.38, 11.38, 42.79], [-1.56, 1.97, 42.34], [-0.39, 11.38, 40.1], [-1.56, 1.96, 39.65], [-1.56, 1.97, 37.66], [-1.56, 1.97, 35.68], [-0.39, 11.38, 35.23], [-1.56, 1.97, 32.99], [-2.74, 4.32, 32.53], [5.49, 5.49, 30.56], [5.48, 5.49, 28.59], [-1.58, 1.96, 28.12], [3.14, 4.32, 47.23], [1.96, 6.67, 46.73], [-1.57, 7.85, 44.76], [-1.56, 7.85, 42.79], [3.15, 4.32, 42.34], [-1.56, 7.85, 40.1], [3.14, 4.32, 39.65], [3.15, 4.32, 37.66], [3.14, 4.32, 35.68], [-1.56, 7.85, 35.23], [3.15, 4.32, 32.99], [1.97, 6.67, 32.53], [-1.57, 7.85, 30.56], [-1.58, 7.84, 28.59], [3.13, 4.31, 28.12], [-0.39, 5.5, 47.23], [-1.57, 7.85, 46.73], [0.79, 3.14, 44.76], [0.79, 3.14, 42.79], [-0.39, 5.5, 42.34], [0.79, 3.14, 40.1], [-0.39, 5.5, 39.65], [-0.39, 5.5, 37.66], [-0.39, 5.5, 35.68], [0.79, 3.14, 35.23], [-0.39, 5.5, 32.99], [-1.56, 7.85, 32.53], [0.78, 3.14, 30.56], [0.77, 3.14, 28.59], [-0.4, 5.49, 28.12], [0.78, 9.03, 47.23], [5.49, 5.5, 46.73], [1.96, 6.67, 44.76], [1.97, 6.67, 42.79], [0.79, 9.03, 42.34], [1.97, 6.67, 40.1], [0.79, 9.03, 39.65], [0.79, 9.03, 37.66], [0.79, 9.03, 35.68], [1.97, 6.67, 35.23], [0.79, 9.03, 32.99], [-0.39, 11.38, 32.53], [1.96, 6.67, 30.56], [1.95, 6.67, 28.59], [0.77, 9.02, 28.12]], "relaxed_positions_A": [[1.33, 3.34, 6.53], [-0.07, 4.23, 7.0], [-1.48, 5.25, 6.92], [2.41, 2.98, 8.0], [-0.05, 1.24, 8.85], [0.04, 4.49, 8.94], [-1.54, 5.88, 8.72], [-4.55, 5.91, 9.17], [2.82, 4.59, 9.08], [-3.04, 7.22, 8.94], [-0.01, 2.82, 10.0], [-4.29, 5.92, 11.04], [-1.64, 5.89, 10.88], [-2.92, 7.36, 11.03], [2.95, 4.43, 11.03], [-1.61, 8.83, 11.12], [1.62, 2.93, 11.12], [5.8, 5.88, 12.08], [2.94, 4.28, 13.01], [-2.94, 7.49, 13.01], [1.47, 2.94, 13.11], [-1.47, 8.83, 13.11], [0.0, 1.61, 13.2], [0.0, 4.28, 13.2], [-2.94, 5.88, 14.15], [-1.34, 8.83, 15.09], [1.34, 2.94, 15.09], [0.0, 4.41, 15.19], [0.0, 1.47, 15.19], [-4.55, 5.88, 15.28], [-1.34, 5.88, 15.28], [2.94, 2.94, 16.23], [0.0, 1.34, 17.17], [0.0, 4.55, 17.17], [-1.47, 5.88, 17.27], [-4.41, 5.88, 17.27], [2.94, 4.55, 17.36], [-2.94, 7.22, 17.36], [0.0, 2.94, 18.31], [-4.28, 5.88, 19.26], [-1.61, 5.88, 19.26], [-2.94, 7.36, 19.35], [2.94, 4.41, 19.35], [-1.61, 8.83, 19.44], [1.61, 2.94, 19.44], [0.0, 0.08, 20.37], [2.94, 4.24, 21.34], [-2.94, 7.49, 21.36], [1.42, 2.9, 21.44], [-1.42, 8.78, 21.45], [-0.0, 1.65, 21.47], [-0.0, 4.36, 21.51], [-2.93, 5.87, 22.35], [-1.36, 8.98, 23.46], [1.36, 3.1, 23.44], [-0.0, 4.59, 23.39], [-1.41, 1.56, 24.59], [-4.35, 5.72, 23.83], [-1.53, 5.72, 23.85], [2.94, 4.02, 24.26], [-0.0, 1.58, 25.69], [1.43, 7.44, 24.64], [-2.96, 8.09, 25.42], [1.33, 9.23, 6.53], [-0.07, 10.11, 7.0], [4.41, 5.25, 6.92], [2.41, 8.87, 8.0], [-0.05, 7.13, 8.85], [0.04, 10.37, 8.94], [4.34, 5.88, 8.72], [1.34, 5.91, 9.17], [-3.06, 4.59, 9.08], [2.85, 7.22, 8.94], [-0.01, 8.7, 10.0], [1.6, 5.92, 11.04], [4.25, 5.89, 10.88], [2.97, 7.36, 11.03], [-2.93, 4.43, 11.03], [-1.61, 2.94, 11.12], [1.62, 8.81, 11.12], [-0.08, 5.88, 12.08], [-2.94, 4.28, 13.01], [2.94, 7.49, 13.01], [1.47, 8.83, 13.11], [-1.47, 2.94, 13.11], [0.0, 7.49, 13.2], [0.0, 10.16, 13.2], [2.94, 5.88, 14.15], [-1.34, 2.94, 15.09], [1.34, 8.83, 15.09], [0.0, 10.3, 15.19], [0.0, 7.36, 15.19], [1.34, 5.88, 15.28], [4.55, 5.88, 15.28], [-2.94, 2.94, 16.23], [0.0, 7.22, 17.17], [0.0, 10.43, 17.17], [4.41, 5.88, 17.27], [1.47, 5.88, 17.27], [-2.94, 4.55, 17.36], [2.94, 7.22, 17.36], [0.0, 8.83, 18.31], [1.61, 5.88, 19.26], [4.28, 5.88, 19.26], [2.94, 7.36, 19.35], [-2.94, 4.41, 19.35], [-1.61, 2.94, 19.44], [1.61, 8.83, 19.44], [-0.0, 5.97, 20.36], [-2.94, 4.24, 21.33], [2.94, 7.5, 21.36], [1.43, 8.79, 21.45], [-1.42, 2.9, 21.44], [0.0, 7.54, 21.47], [0.0, 10.23, 21.52], [2.94, 5.87, 22.33], [-1.36, 3.11, 23.44], [1.37, 8.98, 23.46], [0.01, 10.46, 23.39], [-1.42, 7.45, 24.66], [1.53, 5.71, 23.83], [4.35, 5.71, 23.81], [-2.94, 4.02, 24.31], [0.01, 7.45, 25.72], [1.41, 1.57, 24.6], [2.96, 8.08, 25.41], [-3.93, 6.68, 47.24], [0.77, 3.15, 46.74], [-2.75, 4.32, 44.77], [-2.74, 4.33, 42.8], [-3.92, 6.68, 42.35], [-2.75, 4.32, 40.11], [-3.93, 6.68, 39.66], [-3.92, 6.68, 37.68], [-3.93, 6.68, 35.69], [-2.75, 4.32, 35.24], [-3.93, 6.68, 33.0], [0.78, 3.14, 32.58], [-2.76, 4.36, 30.48], [-2.77, 4.38, 28.51], [-4.01, 6.76, 28.01], [-1.58, 1.97, 47.24], [-2.76, 4.32, 46.74], [5.49, 5.5, 44.77], [-0.39, 11.39, 42.8], [-1.57, 1.97, 42.35], [-0.39, 11.39, 40.11], [-1.57, 1.97, 39.66], [-1.57, 1.97, 37.68], [-1.57, 1.97, 35.69], [-0.39, 11.39, 35.24], [-1.57, 1.97, 33.0], [-2.75, 4.33, 32.46], [5.49, 5.48, 30.57], [5.48, 5.46, 28.62], [-1.55, 1.98, 28.02], [3.13, 4.32, 47.24], [1.95, 6.68, 46.74], [-1.58, 7.85, 44.77], [-1.57, 7.86, 42.8], [3.14, 4.32, 42.35], [-1.57, 7.85, 40.11], [3.14, 4.32, 39.66], [3.14, 4.32, 37.68], [3.14, 4.32, 35.69], [-1.57, 7.86, 35.24], [3.14, 4.32, 33.0], [1.96, 6.68, 32.56], [-1.59, 7.85, 30.63], [-1.61, 7.85, 28.68], [3.14, 4.27, 28.08], [-0.4, 5.5, 47.24], [-1.58, 7.85, 46.74], [0.78, 3.15, 44.77], [0.79, 3.15, 42.8], [-0.39, 5.5, 42.35], [0.78, 3.15, 40.11], [-0.39, 5.5, 39.66], [-0.39, 5.5, 37.68], [-0.39, 5.5, 35.69], [0.78, 3.15, 35.24], [-0.39, 5.5, 33.0], [-1.57, 7.85, 32.6], [0.77, 3.19, 30.61], [0.76, 3.22, 28.66], [-0.39, 5.58, 28.0], [0.77, 9.03, 47.24], [5.48, 5.5, 46.74], [1.95, 6.68, 44.77], [1.96, 6.68, 42.8], [0.78, 9.03, 42.35], [1.96, 6.68, 40.11], [0.78, 9.03, 39.66], [0.78, 9.03, 37.68], [0.78, 9.03, 35.69], [1.96, 6.68, 35.24], [0.78, 9.03, 33.0], [-0.39, 11.39, 32.55], [1.97, 6.66, 30.59], [1.99, 6.65, 28.63], [0.77, 8.96, 28.01]], "largest_force_eV_per_A": 0.023}, "notes_on_the_results": {"warnings": ["ZnGa₂O₄'s bare levels, and so the dipole, are those of its partly filled plane, and may be far from a real surface's. So may the line-up, where the crystals hardly bond.", "The joined cell has next to no gap in r²SCAN, so the offsets depend on how the states there are filled.", "The joined cell has rearranged, moving an atom of O in ZnGa₂O₄ by 2.9 Å, and another search could end elsewhere.", "Alone, the slab of ZnGa₂O₄ has rearranged, moving an atom of O by 2.9 Å, much as in the joined cell. Its bare levels are that slab's, and the work is measured against it.", "The comparison with measurements had each search's own bare slabs and joined cell, so it doesn't test a work that is found this way."], "why_null": "Values of valence_offset_eV, conduction_offset_eV, work_of_separation_J_per_m2, interface_dipole_eV, alignment and other_endings that aren't known to be sound are left out."}, "run_times": ["structure search with the learned potential PET-MAD and D3 (201 atoms): 690 s on 16 vCPUs (AMD EPYC).", "r²SCAN+rVV10 potentials and edges of a bulk crystal in our DFT code, 2 runs (5 to 14 atoms): 4 to 7 s each on 16 vCPUs (AMD EPYC).", "HSE06 band edges of a bulk crystal in our DFT code, 2 runs (5 to 14 atoms): 10 to 18 s each on 16 vCPUs (AMD EPYC, Intel Xeon).", "r²SCAN+rVV10 relaxation of a slab in our DFT code, 5 runs (75 to 201 atoms): 48 to 529 s each on 16 vCPUs (AMD EPYC).", "r²SCAN+rVV10 single point of a slab in our DFT code, 2 runs (201 atoms): 330 to 606 s each on 60 vCPUs (Intel Xeon).", "r²SCAN+rVV10 single point of a slab in our DFT code, 3 runs (75 to 126 atoms): 89 to 127 s each on 16 vCPUs (AMD EPYC).", "r²SCAN+rVV10 single point of the table's slab in our DFT code (126 atoms): 208 s on 16 vCPUs (Intel Xeon).", "r²SCAN+rVV10 single point of a slab in our DFT code, 2 runs (201 atoms): 191 to 337 s each on 32 vCPUs (AMD EPYC, Intel Xeon).", "r²SCAN+rVV10 single point of a slab in our DFT code, 2 runs (75 to 126 atoms): 134 to 186 s each on 16 vCPUs (Intel Xeon).", "potentials and band edges of a bulk crystal in our DFT code, in r²SCAN+rVV10, 2 runs (5 to 14 atoms): 5 to 8 s each on 16 vCPUs (AMD EPYC, Intel Xeon).", "search of a film's placings with the learned potential PET-MAD and D3 (201 atoms): 56 s on 16 vCPUs (Intel Xeon).", "r²SCAN+rVV10 relaxation of a slab in our DFT code (201 atoms): 191 s on 32 vCPUs (AMD EPYC).", "HSE06 band edges of ZnGa₂O₄, at listed points and over the zone, in our DFT code (14 atoms): 19 s on 16 vCPUs (AMD EPYC).", "HSE06 band edges of K₂HgO₂, at listed points and over the zone, in our DFT code (5 atoms): 9 s on 16 vCPUs (AMD EPYC)."]}